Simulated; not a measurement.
{"subject": "The ideal tensile strength of the Σ5 (310)[001] symmetric tilt boundary of Mo (bcc), with B as an interstitial", "series": ["Tensile strength of the Σ5 (310)[001] symmetric tilt boundary of Mo (bcc) with guests, at 3.2 atoms per nm²", "Tensile strength of grain boundaries of Mo (bcc) with B"], "method": "Plane-wave PAW DFT in VASP 6.6.1 (our patched build, which its runs name), at 0 K, without vibrations or spin–orbit coupling. A periodic bicrystal is stretched along its boundaries' normal, with its width held at the bulk's and no shear strain, and its atoms are relaxed at each step. The strength is the highest normal stress on that path. r²SCAN, PBEsol and RPBE each have a path of their own, on their own lattice and with their own random shaking. The cell is too small for a crack or a dislocation to start locally, so this is an ideal strength, far above a real one. The cell has 52 sites, is 5.2 Å across at its narrowest, and has two equivalent boundaries about 13 Å apart. Their starting form was proposed by a search on potentials, relaxed by DFT in our DFT code, and scaled to VASP's lattice. Strains count from that clean cell's height. Each boundary has one B atom for every 0.31 nm², started at the site that was lowest for it in a wider cell, though another may be lower at this coverage. Whether so much would gather there isn't tested. A large guest's path starts compressed, and that of a small one on a site may start stretched. The clean boundary is pulled in the same cell, which may be wider than its smallest repeat, and so weaker. The steps are of 3% strain, until the stress has fallen by a fifth, or for three steps after its highest. A bicrystal goes on past such a fall while it has slid more than it has opened, and for up to six steps after its highest while its stress is rising again. Two more, of 1.5% and 0.75%, then start from the highest point so far, and from any earlier peak that it fell a fifth from. Each step's start is shaken by 0.02 Å, and relaxed without symmetry, by an optimiser of ours, to 0.008 eV/Å, or until its stress is 30% under the highest. So a stress that is marked as not fully relaxed shows only where we stopped, and might have fallen to nothing. No test for saddles follows, and the highest point usually lies slightly past an instability. The datasets are B and Mo_sv, the cutoff is 450 eV, and the Gaussian smearing is 0.15 eV. The bicrystal's mesh is 5×6×1. Stresses are corrected for the basis's own (Pulay) stress, which was found from the bulk's energies, and is +0.2 GPa in r²SCAN. The k-points that are listed for the lattice's runs are counted before the crystal's symmetry reduced them. The paths have no spin. r²SCAN's highest point is also solved from a start with parallel moments on its transition metals, though a rough first run in PBEsol can remove weak ones.", "known_errors": "In our tests, other shaking and a finer k-mesh changed 15 strengths of six boundaries by a median 2%, but one by over 10% (Cu with Bi), and moved Cu's stresses before the peak by up to 9% of its strength, and Al's by about 5%. Merely rerunning an Ir boundary that rearranges changed its strength by up to 12%. Doubling the cell's narrow side lowered the strength of Mo's Σ5 (310) by 11%, and made the Σ3 (111) of Mo and W give way sooner too, but didn't change that of NiAl's Σ5 (310). A second code, our DFT code, with the unstretched cell's height and shear relaxed, gave seven r²SCAN strengths from 5% lower to 0.5% higher. ", "lab_check": "This sort passed its lab check, of the sign of a guest's effect in metals, but with no margin. By the median of two or three boundaries, r²SCAN had the right sign for 36 of 37 pairs of guest and metal that mechanical tests find embrittled, and for 4 of 6 that they find strengthened. Three of those six changes are within 2% of zero, and it wrongly has Th weaken Ir by about 30%. Two more pairs had too few values. Most of the measurements are loose, and the strengths' sizes are unchecked.", "the_clean_boundary": {"strain_percent_and_stress_GPa": {"r²SCAN": [[0.0, -0.1], [3.0, 11.1], [6.0, 20.1], [9.0, 26.9], [10.5, 29.7], [11.25, 30.9], [12.0, 17.0, "not fully relaxed"]], "PBEsol": [[0.0, -0.3], [3.0, 11.1], [6.0, 20.3], [9.0, 27.3], [10.5, 30.1], [11.25, 31.3], [12.0, 16.4, "not fully relaxed"]], "RPBE": [[0.0, -0.6], [3.0, 9.7], [6.0, 17.8], [9.0, 24.0], [10.5, 26.5], [11.25, 18.4, "not fully relaxed"], [12.0, 16.3, "not fully relaxed"]]}, "strength_GPa": {"r²SCAN": 30.9, "PBEsol": 31.3, "RPBE": 26.5}, "r²SCAN_at_the_highest_stress": {"mean_sideways_stress_GPa": 16.6, "shear_stress_on_the_plane_GPa": 0.0}, "r²SCAN_structures": {"most_stretched_bond": {"atoms": "Mo–Mo", "length_A": {"at_0_percent": 2.53, "at_the_highest_stress": 2.85}, "its_nearer_atom_from_a_boundary_A": 1.2}, "roomiest_hole": {"at_0_percent": {"radius_to_the_nearest_nucleus_A": 2.2, "that_atom's_first_distance_from_a_boundary_A": 1}, "at_the_highest_stress": {"radius_to_the_nearest_nucleus_A": 2.2, "that_atom's_first_distance_from_a_boundary_A": 1}, "at_12_percent_not_fully_relaxed": {"radius_to_the_nearest_nucleus_A": 2.9, "that_atom's_first_distance_from_a_boundary_A": 1}}, "largest_sideways_slip_between_neighbours_A": {"at_the_highest_stress": 0.1, "at_12_percent_not_fully_relaxed": 0.8}}}, "the_boundary_with_B": {"strain_percent_and_stress_GPa": {"r²SCAN": [[0.0, -4.2], [3.0, 8.4], [6.0, 18.6], [9.0, 26.3], [12.0, 29.3], [15.0, 31.4], [15.75, 21.7, "not fully relaxed"], [16.5, 22.0, "not fully relaxed"], [18.0, 21.6, "not fully relaxed"]], "PBEsol": [[0.0, -4.6], [3.0, 8.2], [6.0, 18.6], [9.0, 26.5], [12.0, 30.9], [15.0, 33.3], [15.75, 33.5], [16.5, 22.6, "not fully relaxed"], [18.0, 21.8, "not fully relaxed"], [21.0, 22.3, "not fully relaxed"], [24.0, 22.2, "not fully relaxed"]], "RPBE": [[0.0, -4.1], [3.0, 7.4], [6.0, 16.6], [9.0, 23.6], [12.0, 26.8], [15.0, 28.6], [15.75, 28.4], [16.5, 19.8, "not fully relaxed"], [18.0, 18.1, "not fully relaxed"]]}, "strength_GPa": {"r²SCAN": 31.4, "PBEsol": 33.5, "RPBE": 28.6}, "r²SCAN_at_the_highest_stress": {"mean_sideways_stress_GPa": 17.2, "shear_stress_on_the_plane_GPa": 0.7}, "r²SCAN_structures": {"most_stretched_bond": {"atoms": "Mo–Mo", "length_A": {"at_0_percent": 2.8, "at_the_highest_stress": 3.96}, "its_nearer_atom_from_a_boundary_A": 0.0}, "roomiest_hole": {"at_0_percent": {"radius_to_the_nearest_nucleus_A": 2.3, "that_atom's_first_distance_from_a_boundary_A": 2}, "at_the_highest_stress": {"radius_to_the_nearest_nucleus_A": 2.5, "that_atom's_first_distance_from_a_boundary_A": 1}, "at_18_percent_not_fully_relaxed": {"radius_to_the_nearest_nucleus_A": 3.2, "that_atom's_first_distance_from_a_boundary_A": 0}}, "largest_sideways_slip_between_neighbours_A": {"at_the_highest_stress": 0.7, "at_18_percent_not_fully_relaxed": 1.9}}}, "result": {"strength_GPa": {"r²SCAN": 31.4, "PBEsol": 33.5, "RPBE": 28.6}, "change_from_the_clean_boundary_percent": {"r²SCAN": 1.6, "PBEsol": 6.9, "RPBE": 8.1}, "agreement": "The methods span 15% of the highest strength. In r²SCAN, PBEsol and RPBE it's within 10% of the clean boundary, which is too close to tell."}, "structure": {"about": "The bicrystal at its highest stress, relaxed in r²SCAN, in Cartesian Å. Its boundaries began near 0.5 and 0.0 of its height.", "cell": [[6.31, 0.0, 0.0], [-1.578, 4.989, 0.0], [0.0, 0.0, 30.393]], "atoms": ["Mo 1.75 4.84 29.98", "Mo 1.59 1.58 1.64", "Mo 3.13 3.58 2.62", "Mo 3.17 0.56 3.75", "Mo 1.57 2.54 4.90", "Mo 3.16 4.52 5.96", "Mo 3.15 1.50 7.02", "Mo 1.58 3.50 8.17", "Mo 1.58 0.48 9.23", "Mo 3.16 2.46 10.29", "Mo 4.72 4.46 11.36", "Mo 1.60 1.42 12.57", "Mo 3.15 3.43 13.55", "Mo 2.98 0.16 15.60", "Mo 3.10 3.36 16.79", "Mo 1.56 1.39 17.71", "Mo 1.58 4.38 18.92", "Mo 3.15 2.43 20.06", "Mo 1.58 0.46 21.12", "Mo 1.58 3.48 22.26", "Mo 3.16 1.52 23.33", "Mo 3.16 4.54 24.47", "Mo 1.59 2.57 25.53", "Mo 0.01 0.58 26.56", "Mo 3.18 3.61 27.88", "Mo 1.64 1.64 28.79", "Mo 4.58 4.59 0.60", "Mo 4.75 1.56 1.57", "Mo 0.00 3.54 2.74", "Mo 6.32 0.54 3.83", "Mo 4.74 2.52 4.85", "Mo 0.00 4.51 5.96", "Mo 0.00 1.51 7.08", "Mo 4.73 3.49 8.11", "Mo 4.73 0.49 9.23", "Mo 0.00 2.48 10.34", "Mo 1.57 4.44 11.44", "Mo 4.73 1.46 12.45", "Mo -0.02 3.44 13.62", "Mo 0.16 0.41 14.59", "Mo 0.00 3.35 16.82", "Mo 4.72 1.38 18.00", "Mo -1.58 4.42 19.03", "Mo 0.00 2.43 20.08", "Mo 4.73 0.46 21.20", "Mo 4.73 3.49 22.25", "Mo 0.01 1.51 23.34", "Mo 0.00 4.54 24.39", "Mo 4.74 2.57 25.50", "Mo 3.15 0.62 26.66", "Mo 0.02 3.62 27.58", "Mo 4.74 1.65 28.77", "B 1.59 2.44 15.13", "B 3.15 2.56 0.06"]}, "run_times": ["r²SCAN stresses of the perfect crystal, for its lattice, in VASP (1 atoms): 109 s on 16 vCPUs (AMD EPYC).", "PBEsol stresses of the perfect crystal, for its lattice, in VASP (1 atoms): 48 s on 16 vCPUs (AMD EPYC).", "RPBE stresses of the perfect crystal, for its lattice, in VASP (1 atoms): 51 s on 16 vCPUs (AMD EPYC).", "r²SCAN relaxation in VASP, 16 runs (52 to 54 atoms): 1,549 to 7,998 s each on 32 vCPUs (AMD EPYC, Intel Xeon).", "r²SCAN single point from other starting moments in VASP, 2 runs (52 to 54 atoms): 2,316 to 2,570 s each on 32 vCPUs (AMD EPYC, Intel Xeon).", "PBEsol relaxation in VASP, 18 runs (52 to 54 atoms): 791 to 9,111 s each on 32 vCPUs (AMD EPYC, Intel Xeon).", "RPBE relaxation in VASP, 16 runs (52 to 54 atoms): 972 to 5,872 s each on 32 vCPUs (AMD EPYC, Intel Xeon)."]}